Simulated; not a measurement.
{"formula": "Fr3Ca2At2Br5", "space_group": "I4/mmm", "property": "orbital make-up of the electronic states", "method": {"name": "r²SCAN+rVV10, with Löwdin's projections of the states", "program": "our DFT code", "known_error": "In our tests on 61 crystals, our DFT code and VASP agreed within 0.05 eV on a centre and 1 point on a share nine times in ten, but another choice of orbitals often changes a share by 10 to 60% of itself, and typically moves a centre by 0.1 eV, or by 0.3 for an early metal's d and 0.7 for a metal's p."}, "notes": ["Our DFT code projects the states on free atoms' orbitals, made orthogonal by Löwdin's method, and our own script averages over energy, so counts and shares are approximate.", "A shell's centre is the mean energy of the middle 80% of its filled states, over all its element's atoms, and its marks are the means around their 10% and 90% points. Its count includes its share of the bonds, so a formally empty shell has one too.", "Energies are from the valence-band top, and states are counted down to −17 eV. A shell may have gaps between its marks, so its centre is a mean and needn't be a level. Weight in a distant band can pull a mark far out, and the centre too.", "The shares of the highest filled and the lowest empty state are means over any states that are degenerate with them. Those within 0.3 eV can differ, since a flatter band nearby can outweigh that state.", "The empty d shell of Ca is projected on for the shares, and not for the counts.", "The d shell of Ca is wide enough to take in part of the neighbours' states, so its weight in the filled states can be too high.", "These states are calculated without spin–orbit coupling, which would split At 6p and Br 4p.", "The remaining notes are on the crystal's structure and ground state.", "Nearly all the compounds of At and Fr from which the hull is built are copies of like elements' compounds, so a missing competing phase is likelier than usual.", "Spin–orbit coupling, left out unless a result names it, is strong in At. In our r²SCAN tests it raised four astatides' formation energies by 0.2 eV per At atom, lowered KAtF₄'s by as much, and narrowed the astatides' gaps by up to 0.9 eV.", "The gap in r²SCAN+rVV10 is typically 20 to 30% too narrow, by our tests.", "With spin–orbit coupling a gap in r²SCAN+rVV10 is usually too narrow, so it needn't be nearer the real one than the gap without."], "caution": "Some of these results are doubtful; see the notes after them.", "values": {"filled_shells": {"At 6p": {"electrons_per_atom": 5.7, "centre_eV": -0.39, "lower_mark_eV": -1.1, "upper_mark_eV": -0.1}, "Br 4p": {"electrons_per_atom": 5.8, "centre_eV": -1.85, "lower_mark_eV": -2.8, "upper_mark_eV": -1.1}}, "shares_within_0.3_eV_of_the_valence_band_top_percent": {"At 6p": 91, "Br 4p": 5, "Ca 3d": 1, "the rest": 3}, "shares_within_0.3_eV_of_the_conduction_band_bottom_percent": {"Ca 3d": 1, "Br 4p": 1, "At 6p": 1, "the rest": 96}, "shares_of_the_highest_filled_state_percent": {"At 6p": 94, "Br 4p": 2, "Ca 3d": 1, "the rest": 2}, "shares_of_the_lowest_empty_state_percent": {"the rest": 99}}, "structure": {"cell": {"a": 5.701, "c": 30.782}, "sites": [["Fr", "2a", 0, 0, 0], ["Fr", "4e", 0, 0, 0.1745], ["Ca", "4e", 0, 0, 0.4072], ["At", "4e", 0, 0, 0.3033], ["Br", "2b", 0, 0, 0.5], ["Br", "8g", 0, 0.5, 0.0896]], "relaxed_in": "r²SCAN+rVV10", "starting_structure": "a guess, made by putting other elements into another crystal's structure, with its cell estimated from like compounds, by learned potentials and a fit to DFT's volumes"}, "ground_state": {"method": "r²SCAN+rVV10", "program": "our DFT code", "energy_above_hull_meV_per_atom": 0, "magnetic_order": "none"}, "notes_on_the_results": {"notes": ["The rest of the states lies in shells that aren't named, such as most elements' outer s, or in no orbital, as between the atoms. At the conduction-band bottom it is so large that the named shells are a poor description. Most metals' empty p shells aren't projected on, so their neighbours' counts and shares take in part of that weight."]}, "run_times": {"this_property": ["Our DFT code, r²SCAN+rVV10 single point with density of states, 2 runs (12 atoms, 5×5×5 k-mesh, 10×10×10 k-mesh for the density of states): 61 to 84 s each on 16 vCPUs (Intel Xeon).", "Of these, the runs added for the analysis of the shells (methods run: r²SCAN+rVV10) used 22 vCPU-minutes.", "Of these, the runs added for the analysis of the band edges (methods run: r²SCAN+rVV10) used 16 vCPU-minutes.", "A calculation may also rest on runs that weren't added for it."]}}